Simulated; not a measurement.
{"formula": "Gd4GeO8", "space_group": "Pnma", "property": "band gap", "method": {"name": "HSE06, without phonons or spin–orbit coupling", "program": "dft"}, "notes": ["HSE06 with spin–orbit coupling isn't set up here for magnets.", "Coordinates of k are in the reciprocal axes of the conventional cell.", "The remaining notes are on the crystal's structure and ground state.", "r²SCAN can choose the wrong magnetic order, or give one to a crystal that really has none."], "caution": "The crystal's structure or ground state is in some doubt; see the notes after the results.", "values": {"band_gap_eV": 4.94, "gap_type": "direct", "valence_top_at": "Γ", "conduction_bottom_at": "Γ", "least_direct_gap_eV": 4.94, "band_gap_with_spin_orbit_eV": null}, "structure": {"cell": {"a": 18.364, "b": 7.23, "c": 5.525}, "sites": [["Gd", "4c", 0.0191, 0.25, 0.0235], ["Gd", "4c", 0.216, 0.25, 0.0287], ["Gd", "8d", 0.0986, 0.0059, 0.5285], ["Ge", "4c", 0.3191, 0.25, 0.4909], ["O", "4c", 0.1206, 0.25, 0.274], ["O", "4c", 0.122, 0.25, 0.774], ["O", "4c", 0.3358, 0.25, 0.807], ["O", "4c", 0.3993, 0.25, 0.3126], ["O", "8d", 0.0086, 0.5241, 0.259], ["O", "8d", 0.2277, 0.5578, 0.8722]], "relaxed_in": "r²SCAN", "starting_structure": "a guess, made by putting other elements into another crystal's structure, and relaxing or resizing it with learned potentials"}, "ground_state": {"method": "r²SCAN", "program": "dft", "energy_above_hull_meV_per_atom": 0, "band_gap_eV": 3.84, "magnetic_order": "antiferromagnetic", "kind_of_order_is_decided_in_this_method": false}, "notes_on_the_results": {"notes": ["The valence bands are as high at the zone-boundary point k = (0, 0.5, 0), to within 0.01 eV.", "The remaining notes are on the crystal's structure and ground state.", "The magnetic order is undecided, since the lowest states are too close to rank with confidence."], "on_the_method": {"known_error": "In our tests on crystals other than halides to which it gave 4 to 6 eV, HSE06 missed 14 measured band gaps by 0.4 eV on average, nearly always too narrow, and 28 edges of absorption by as much, either way."}}, "run_times": {"this_property": ["HSE06 single point with band energies (52 atoms, 8 k-points, bands at 4 k-points, spin-polarised): 3.0 min on 32 vCPUs (AMD EPYC)."]}}